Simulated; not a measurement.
{"property": "cleavage", "host": "BAs", "host_structure": "zinc-blende", "plane": "(1 1 0)", "series": ["The cleavage of zinc-blende BAs", "The cleavage of zinc-blende crystals on (1 1 0)"], "definition": "The work of separation is the energy to part the crystal at a cut, per unit area, and so is the sum of the two new faces' energies. The rigid one moves the two sides apart with no atom relaxed, and the traction is its slope with the opening. The cut is the one with the lowest relaxed work that was found in the plane's own cell, and the lowest work also counts any wider cell that was searched. Griffith's toughness is the stress intensity at which a sharp mode-I crack on this plane releases the lowest work, by anisotropic elasticity in plane strain. It is given as a range over the directions of the crack's front. It leaves out lattice trapping and plastic flow, so a ductile metal's real toughness is far higher. The z axis is the plane's normal, so a slab's upper face is (1 1 0).", "method": "r²SCAN in VASP 6.6.1 (a patched build), on 22 atoms that are 18.6 Å thick, in a cell of 3.38 × 4.79 Å, with about 12.5 Å of vacuum once they're apart. The learned potential PET-MAD ranked 2 cuts of the plane's own cell, and searched the lowest for other forms, in 34 relaxations from shakes and bursts of heat. It searched 3 doubled cells and the 2×2 one likewise, for reconstructions and stepped cuts, in 1619 more. r²SCAN then relaxed the starts that are listed, and every value and structure here is DFT's. No atom was added or removed, and a reconstruction of a longer period would be missed. Proposed forms in which a layer peels off were left out, since in a metastable crystal they begin another phase. So were clean faces on which the search's heat or hard shakes had put an atom on another element's site, or sunk one metal below another, which takes diffusion. The slab's middle, with 6 of its atoms, was held as in the crystal. The rest was relaxed on 32 k-points, and the energy is on 80 k-points, with Gaussian smearing of 0.1 eV and, where its faces differ, a dipole correction. A relaxation had that only if the slab has a gap and its two vacuum levels differ by over 1 eV. The closed cell has the same points in the plane, and its cut was opened by lengthening its third vector, with fewer points along that as it opens. All values are from plane waves to 600 eV and the PAW datasets B_GW and As_d. Stresses were corrected for the basis's Pulay stress. Moments, parallel on each face, were tried on the atoms that lose bonds, in the rigid cut and in any low slab with a gap under 0.6 eV. A magnetic state is given if it's over 4 meV lower, so where moments are just setting in, a traction can be too high by a few per cent of the peak. PBEsol and r²SCAN+rVV10 repeated the key energies, and the traction at r²SCAN's peak, as single points on its structures, strained to their own lattices, but for r²SCAN+rVV10, which is on r²SCAN's. HSE06 repeated the relaxed work on the unstrained structures and 16 k-points, with r²SCAN's change to the finer mesh added. The other functionals had the starting moments of r²SCAN's magnetic states, and tried no others. Bader's charges are from critic2. Neighbours are listed out to 2.53 Å, or to 1.22 times the nearest one's distance if that is more, and gaps are those on the k-mesh. There is no spin–orbit coupling, zero-point motion or temperature.", "known_errors": "On the cases calculated so far, the main method missed its check against published measurements, most of them taken from abstracts or at second hand: Griffith's toughness was off by 31% (0.18 MPa√m) at the median of 37 measured planes of brittle crystals, and too low in 25, and the order was right in 92% of the pairs whose measurements differ by over 30%. The plane of lowest toughness was one that is seen to cleave most readily in 36 of 47 crystals. In a sample of planes, a finer k-mesh or a thicker slab moved the work by under 1%, but by 3% where a face reconstructs deeply. Single points in a second code, our DFT code, on the same structures gave most works within 2%, and all within about 4%. With dispersion a slab still attracts its images: twice the vacuum raised such functionals' works by up to 0.013 J/m², which is 3% of a layered crystal's. A harder search of the wider cells was then added wherever a wider form competes, except in metallic elements, but such a plane may have a still lower one. The traction is that of the cut of the lowest rigid work, and on the learned potential another cut's peak is over 10% lower in 4% of planes.", "rigid_work_of_separation_J_per_m2": {"r2SCAN": 4.97, "PBEsol": 5.0, "r2SCAN+rVV10": 5.37}, "relaxed_work_of_separation_J_per_m2": {"r2SCAN": 3.15, "PBEsol": 3.37, "r2SCAN+rVV10": 3.57, "HSE06": 3.29}, "agreement_on_the_lowest_work": "The methods span 0.42 J/m², or 13% of their mean size.", "peak_traction_GPa": {"r2SCAN": 36.4, "PBEsol": 36.5, "r2SCAN+rVV10": 37.2}, "agreement_on_the_traction": "The methods span 0.8 GPa, or 2% of their mean size.", "opening_at_the_peak_r2SCAN_ang": 0.6, "Griffith_toughness_r2SCAN_MPa_sqrt_m": [0.97, 1.02], "stiffness_along_the_normal_r2SCAN_GPa": 333, "cut": {"bonds_broken_in_the_cell": "2 B–As of 2.07 Å", "outermost_atoms": "1 B + 1 As on both faces", "gap_between_its_atomic_planes_ang": 1.69, "bonds_broken_per_nm2": 12.3, "rigid_work_per_broken_bond_r2SCAN_eV": 2.51}, "perfect_crystal_r2SCAN": {"space_group": "F-43m (216)", "conventional_cell_to_which_the_indices_refer": {"a_ang": 4.786}, "gap_eV": 1.37, "atoms": [{"element": "B", "neighbours_ang": "4 As at 2.072", "bader_charge_e": 0.21}, {"element": "As", "neighbours_ang": "4 B at 2.072", "bader_charge_e": -0.21}]}, "rigid_opening_r2SCAN": {"columns": ["opening_ang", "energy_J_per_m2", "traction_GPa", "gap_eV"], "rows": ["0 | 0.0 | 0.0 | 1.37", "0.15 | 0.153 | 18.8 | 1.31", "0.3 | 0.524 | 29.6 | 1.24", "0.45 | 1.014 | 34.9 | 1.15", "0.6 | 1.551 | 36.4 | 0.99", "0.8 | 2.267 | 34.7 | 0.68", "1.05 | 3.072 | 29.2 | 0.31", "1.4 | 3.915 | 18.9 | 0.15", "1.9 | 4.551 | 7.7 | 0.12", "2.6 | 4.855 | 2.11 | 0.1", "3.6 | 4.955 | 0.37 | 0.09", "apart | 4.971 | – | 0.1"]}, "starts_on_the_coarser_mesh_r2SCAN": [{"start": "the rigid cut", "work_J_per_m2": 3.15, "ended": "as the one given"}, {"start": "a shake of the best", "work_J_per_m2": 3.15}], "relaxed_slab_r2SCAN": {"slab_gap_eV": 0.52, "ionisation_energy_of_the_highest_filled_level_which_may_be_a_surface_state_eV": 5.24, "outermost_atoms_of_either_face": [{"element": "As", "depth_ang": 0.0, "moved_outwards_ang": 0.17, "moved_sideways_ang": 0.09, "neighbours_ang": "2 B at 2.037, 1 B at 2.152", "bader_charge_e": -0.14}, {"element": "B", "depth_ang": 0.54, "moved_outwards_ang": -0.37, "moved_sideways_ang": 0.29, "neighbours_ang": "1 As at 2.000, 2 As at 2.037", "bader_charge_e": 0.15}, {"element": "B", "depth_ang": 1.84, "moved_outwards_ang": 0.02, "moved_sideways_ang": 0.0, "neighbours_ang": "2 As at 2.059, 1 As at 2.075, 1 As at 2.152", "bader_charge_e": 0.21}, {"element": "As", "depth_ang": 1.86, "moved_outwards_ang": 0.0, "moved_sideways_ang": 0.02, "neighbours_ang": "1 B at 2.000, 2 B at 2.059, 1 B at 2.101", "bader_charge_e": -0.2}], "structure": {"cell_ang": [[3.384, 0.0, 0.0], [0.0, 4.786, 0.0], [0.0, 0.0, 29.4]], "atoms_ang": ["B 3.384 5.074 6.623", "As 1.692 1.285 6.083", "B 5.076 7.180 7.926", "As 3.384 3.568 7.939", "B 6.768 9.579 9.646", "As 5.076 5.986 9.623", "B 8.460 11.964 11.325", "As 6.768 8.373 11.328", "B 10.153 14.358 13.018", "As 8.460 10.768 13.018", "B 11.845 16.751 14.710", "As 10.153 13.161 14.710", "B 13.537 19.144 16.403", "As 11.845 15.554 16.403", "B 15.229 21.536 18.096", "As 13.537 17.945 18.093", "B 16.921 23.937 19.775", "As 15.229 20.344 19.797", "B 18.613 26.324 21.495", "As 16.921 22.712 21.482", "B 20.305 29.004 22.798", "As 18.613 25.215 23.338"]}}, "run_times": ["r²SCAN relaxation of the crystal, in VASP (2 atoms): 215 s on 16 vCPUs (AMD EPYC).", "a search of cuts and their faces on the learned potential PET-MAD (22 atoms): 135 s on 16 vCPUs (AMD EPYC).", "r²SCAN relaxation of a slab, in VASP (22 atoms): 947 s on 16 vCPUs (AMD EPYC).", "r²SCAN trial of moments, in VASP (22 atoms): 738 s on 16 vCPUs (AMD EPYC).", "r²SCAN relaxation of a slab, from a shake, in VASP (22 atoms): 1,380 s on 16 vCPUs (Intel Xeon).", "r²SCAN single point of the closed cell, in VASP, 2 runs (22 atoms): 76 to 376 s each on 16 vCPUs (AMD EPYC).", "r²SCAN single point of a slab, in VASP, 3 runs (22 atoms): 212 to 1,527 s each on 16 vCPUs (AMD EPYC).", "r²SCAN single point of a partly opened cut, in VASP, 10 runs (22 atoms): 208 to 585 s each on 16 vCPUs (AMD EPYC, Intel Xeon).", "PBEsol relaxation of the crystal, in VASP (2 atoms): 19 s on 16 vCPUs (Intel Xeon).", "PBEsol single point of the closed cell, in VASP (22 atoms): 203 s on 16 vCPUs (AMD EPYC).", "PBEsol single point of a slab, in VASP, 2 runs (22 atoms): 248 to 320 s each on 16 vCPUs (AMD EPYC, Intel Xeon).", "PBEsol single point of a partly opened cut, in VASP (22 atoms): 209 s on 16 vCPUs (AMD EPYC).", "r²SCAN+rVV10 single point of the closed cell, in VASP (22 atoms): 381 s on 16 vCPUs (AMD EPYC).", "r²SCAN+rVV10 single point of a slab, in VASP, 2 runs (22 atoms): 444 to 676 s each on 16 vCPUs (AMD EPYC).", "r²SCAN+rVV10 single point of a partly opened cut, in VASP (22 atoms): 394 s on 16 vCPUs (AMD EPYC).", "HSE06 single point of the closed cell, in VASP (22 atoms): 2,728 s on 32 vCPUs (AMD EPYC).", "HSE06 single point of a slab, in VASP (22 atoms): 2,880 s on 32 vCPUs (AMD EPYC).", "a search of faces in a wider cell on the learned potential PET-MAD, 7 runs (44 to 88 atoms): 886 to 3,924 s each on 16 vCPUs (AMD EPYC, Intel Xeon).", "r²SCAN phonons and stiffness of the unstrained crystal, in VASP (32 atoms): 1,911 s on 32 vCPUs (AMD EPYC)."]}